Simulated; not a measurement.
{"material": "amorphous Si₅₆Al₄₄ oxide", "family": "silicate, aluminate and oxynitride glasses", "design": {"Al": 44, "Mg": 0, "Sr": 0, "La": 0, "Y": 0, "Sc": 0, "Ta": 0, "Ti": 0, "nitrogen": 0}, "nominal_atomic_percent": {"Si": 20.14, "Al": 15.83, "O": 64.03}, "method": "One small cell of this glass, which a learned potential quenched from the melt. r²SCAN in the DFT code relaxed the atoms without spin, in a cell whose volume the potential had set, and HSE06 was run on the result. A gap lies between a cell's highest filled and lowest empty levels at Γ, so tail and defect states count. The formation energy is from the elements' crystals and O₂ and N₂ molecules, with no correction. The quench is many orders of magnitude faster than any real melt's, and the glass has no hydrogen or pores, so a deposited film may be denser or lighter. This composition may crystallise or unmix when it is really melted.", "check_against_measurements": "None of these values has been checked against measurements.", "atoms_in_the_cell": {"Al": 12, "O": 50, "Si": 16}, "shows_crystalline_order": false, "formation_energy_ev_per_atom": -2.994, "r2scan_gap_ev": 4.891, "hse06_gap_ev": 5.993, "relaxation": {"converged": true, "steps": 5, "energy_change_ev": -0.072, "largest_force_left_ev_per_angstrom": 0.036}, "structure_from_the_learned_potential": {"cubic_cell_side_angstrom": 10.253, "positions_angstrom": {"Al": [[9.598, 5.468, 10.053], [6.443, 6.562, 6.642], [6.877, 4.404, 8.818], [5.226, 5.644, 0.909], [6.916, 4.1, 4.956], [9.353, 5.558, 6.931], [7.163, 1.853, 3.565], [9.785, 7.543, 4.355], [1.67, 4.039, 8.004], [0.939, 4.799, 4.953], [2.449, 6.85, 3.057], [10.033, 8.14, 1.764]], "O": [[8.584, 4.999, 8.654], [3.092, 4.828, 7.412], [7.263, 7.889, 7.304], [0.504, 4.277, 6.686], [3.531, 7.341, 7.983], [2.041, 6.352, 1.421], [0.852, 7.658, 3.19], [5.233, 4.382, 4.679], [9.421, 2.178, 1.956], [3.61, 0.624, 2.874], [4.89, 1.419, 6.853], [9.788, 7.287, 0.154], [4.6, 9.512, 5.434], [2.548, 5.415, 4.248], [3.739, 7.85, 3.542], [6.347, 4.607, 0.166], [5.632, 5.609, 7.966], [1.38, 1.361, 0.686], [3.124, 3.047, 3.744], [1.09, 5.075, 9.498], [9.326, 4.766, 1.362], [2.434, 3.706, 0.987], [6.761, 2.941, 7.906], [8.8, 8.737, 5.116], [3.052, 9.881, 7.535], [10.073, 6.136, 5.275], [6.332, 8.477, 3.845], [7.3, 0.377, 7.249], [4.346, 5.169, 2.359], [10.037, 6.913, 7.82], [2.225, 2.633, 8.843], [5.181, 6.952, 5.578], [10.104, 9.822, 1.569], [7.638, 5.292, 6.089], [6.931, 2.309, 5.379], [0.213, 3.965, 3.648], [8.631, 7.886, 2.845], [9.031, 9.231, 8.69], [1.134, 1.205, 3.322], [2.713, 1.063, 5.378], [6.438, 9.272, 9.334], [1.383, 8.61, 9.058], [7.892, 0.322, 3.459], [4.013, 1.707, 0.49], [3.837, 9.001, 9.922], [7.885, 3.579, 3.475], [3.756, 5.511, 9.868], [5.795, 2.0, 2.543], [5.584, 7.321, 0.718], [5.516, 9.94, 1.364]], "Si": [[7.83, 9.03, 3.828], [6.48, 1.735, 6.905], [0.357, 1.04, 1.893], [3.815, 0.334, 6.311], [4.008, 5.833, 8.216], [9.323, 3.702, 2.569], [4.912, 8.169, 4.575], [10.125, 8.065, 8.908], [3.923, 4.463, 3.762], [5.373, 8.821, 0.223], [2.541, 2.303, 0.124], [4.76, 1.038, 1.793], [2.939, 8.723, 8.632], [2.3, 5.178, 0.403], [2.645, 1.498, 3.821], [7.494, 9.247, 8.108]]}}, "structure_relaxed_by_dft": {"cubic_cell_side_angstrom": 10.253, "positions_angstrom": {"Al": [[9.605, 5.469, 10.048], [6.417, 6.548, 6.628], [6.873, 4.389, 8.833], [5.239, 5.634, 0.916], [6.926, 4.073, 4.961], [9.35, 5.56, 6.936], [7.181, 1.838, 3.549], [9.762, 7.552, 4.34], [1.682, 4.04, 7.998], [0.95, 4.827, 4.957], [2.451, 6.862, 3.044], [10.011, 8.143, 1.757]], "O": [[8.584, 4.989, 8.65], [3.081, 4.865, 7.391], [7.248, 7.868, 7.287], [0.509, 4.283, 6.684], [3.539, 7.365, 8.026], [2.049, 6.35, 1.408], [0.837, 7.649, 3.175], [5.249, 4.359, 4.676], [9.474, 2.193, 1.927], [3.643, 0.639, 2.88], [4.886, 1.426, 6.844], [9.786, 7.287, 0.146], [4.59, 9.479, 5.484], [2.559, 5.433, 4.242], [3.725, 7.886, 3.524], [6.377, 4.601, 0.19], [5.623, 5.609, 7.976], [1.423, 1.313, 0.666], [3.128, 3.048, 3.765], [1.094, 5.067, 9.495], [9.336, 4.776, 1.362], [2.387, 3.685, 1.009], [6.768, 2.945, 7.887], [8.767, 8.72, 5.118], [3.046, 9.918, 7.576], [10.066, 6.152, 5.28], [6.308, 8.511, 3.844], [7.273, 0.356, 7.244], [4.352, 5.163, 2.365], [10.04, 6.913, 7.822], [2.268, 2.651, 8.839], [5.165, 6.928, 5.545], [10.106, 9.826, 1.578], [7.635, 5.287, 6.081], [6.935, 2.287, 5.368], [0.227, 3.993, 3.649], [8.623, 7.893, 2.845], [8.989, 9.217, 8.705], [1.16, 1.21, 3.309], [2.712, 1.052, 5.383], [6.371, 9.234, 9.297], [1.362, 8.62, 9.057], [7.918, 0.317, 3.449], [4.042, 1.739, 0.496], [3.793, 9.031, 9.978], [7.908, 3.563, 3.467], [3.759, 5.471, 9.87], [5.819, 2.026, 2.53], [5.554, 7.324, 0.737], [5.543, 9.95, 1.365]], "Si": [[7.818, 9.032, 3.83], [6.475, 1.725, 6.902], [0.393, 1.038, 1.879], [3.812, 0.335, 6.329], [4.004, 5.839, 8.225], [9.351, 3.696, 2.562], [4.899, 8.177, 4.571], [10.107, 8.073, 8.9], [3.931, 4.458, 3.763], [5.341, 8.824, 0.229], [2.563, 2.3, 0.126], [4.783, 1.052, 1.792], [2.927, 8.742, 8.66], [2.298, 5.16, 0.407], [2.661, 1.492, 3.827], [7.459, 9.228, 8.101]]}}, "run_times": ["a learned potential's quench at 7 K/ps in LAMMPS, 4 melts to a run, 4 runs (403 atoms): 2,840 to 6,034 s each on 4 vCPUs (AMD EPYC).", "a learned potential's quench of 6 small cells in LAMMPS (78 atoms): 339 s on 4 vCPUs (AMD EPYC).", "r²SCAN relaxation, 6 runs (78 to 83 atoms): 28 to 76 s each on 16 vCPUs (Intel Xeon).", "r²SCAN single point, 6 runs (78 to 83 atoms): 7 to 27 s each on 16 vCPUs (Intel Xeon).", "HSE06 single point, 6 runs (78 to 83 atoms): 21 to 41 s each on 16 vCPUs (Intel Xeon)."]}